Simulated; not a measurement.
{"formula": "YIrC", "space_group": "P4_2/mmc", "property": "plasma frequency and Fermi velocity", "method": {"name": "r²SCAN", "program": "The DFT code and BoltzTraP2 26.3.1", "known_error": "In our tests on 28 metals, its plasma frequencies missed the measured ones by 13% in the median and were mostly too high, most of all in the magnets Fe and FeSn, at 1.7 and 2.6 times the measured."}, "notes": ["BoltzTraP2 interpolated the bands from 196 irreducible k-points. The sums over the Fermi surface are at 300 K, without spin–orbit coupling. The plasma frequency is Drude's, unscreened. All electrons are taken to have one mean free path λ, which isn't calculated. Correlations that make electrons heavier are left out.", "These are the figures of the magnetic order that is given, and can change much with that order."], "caution": "The crystal's structure or ground state is in some doubt; see the notes after the results.", "values": {"plasma_frequency_eV": 4.89, "rms_fermi_velocity_1e5_m_per_s": 6.22, "resistivity_times_mean_free_path_1e-16_ohm_m2": 14.1, "lowest_plasma_frequency_eV": 2.84, "highest_plasma_frequency_eV": 5.65, "resistivity_times_mean_free_path_along_best_axis_1e-16_ohm_m2": 11.2, "resistivity_times_mean_free_path_along_worst_axis_1e-16_ohm_m2": 28.9, "spin_polarisation_of_current_percent": -7}, "structure": {"cell": {"a": 3.824, "c": 6.79}, "sites": [["Y", "2e", 0, 0, 0.25], ["Ir", "2b", 0.5, 0.5, 0], ["C", "2c", 0, 0.5, 0]], "relaxed_in": "r²SCAN", "starting_structure": "a guess, made by putting other elements into another crystal's structure, and relaxing or resizing it with learned potentials"}, "ground_state": {"method": "r²SCAN", "program": "dft", "energy_above_hull_meV_per_atom": 21, "magnetic_order": "ferromagnetic", "kind_of_order_is_decided_in_this_method": false}, "notes_on_the_results": {"notes": ["The plasma frequency is 5.65 eV in the ab plane and 2.84 along c, with a root mean square of 4.89.", "The resistivity times λ is 11.2 × 10⁻¹⁶ Ω m² in the ab plane and 28.9 along c, with a harmonic mean of 14.1.", "The mean plasma frequency is 3.33 eV for the majority spin and 3.59 eV for the minority spin, which add in squares. In these sums the two spins have 0.21 and 0.18 states per eV and atom, with root-mean-square velocities of 5.72 and 6.79 × 10⁵ m/s. With one relaxation time, the current's spin polarisation is 7%, in favour of the minority spin.", "The remaining notes are on the crystal's structure and ground state.", "The magnetic order is undecided, since the lowest states are too close to rank with confidence. DFT often gives a metal weak moments that the real one lacks, so this one's may not be real."]}, "run_times": {"this_property": ["r²SCAN single point with band energies (6 atoms, 810 k-points, bands at 84 k-points, spin-polarised): 21 s on 4 vCPUs (AMD EPYC).", "r²SCAN single point with band energies, 2 runs (6 atoms, 810 k-points, spin-polarised): 8 s (bands at 196 k-points) and 12 s (bands at 320 k-points) on 16 vCPUs (AMD EPYC).", "BoltzTraP2, band interpolation and Boltzmann transport, 2 runs (6 atoms, 8 bands): 16 s (84 irreducible k-points) and 16 s (196 irreducible k-points) on 4 vCPUs (AMD EPYC).", "Together these used 8.9 vCPU-minutes."]}}